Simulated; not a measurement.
{"formula": "Tl3AgBe2F8", "space_group": "P-3m1", "property": "effective masses", "method": {"name": "r²SCAN without spin–orbit coupling or phonons, as the bare bands' conductivity masses, averaged over each edge's carriers at 300 K", "program": "The DFT code and BoltzTraP2 26.3.1"}, "notes": ["A carrier's mass is the harmonic mean over directions.", "The distance to the next band is the least at one k-point, among the states within 0.1 eV of the edge.", "Spin–orbit coupling on its heavy atoms can change the masses markedly.", "Values are capped at 50 mₑ. A heavier mass is only rough, and the interpolation's noise can make it far too light.", "The remaining notes are on the crystal's structure and ground state.", "r²SCAN puts Cu's and Ag's filled d levels too high, so such a compound's gap is typically 1 to 2 eV too narrow, and can close.", "With spin–orbit coupling a gap in r²SCAN is usually too narrow, so it needn't be nearer the real one than the gap without."], "caution": "Some of these results are doubtful; see the notes after them.", "structure": {"cell": {"a": 5.746, "c": 7.573}, "sites": [["Tl", "1a", 0, 0, 0], ["Tl", "2d", "1/3", "2/3", 0.3264], ["Ag", "1b", 0, 0, 0.5], ["Be", "2d", "1/3", "2/3", 0.789], ["F", "2d", "1/3", "2/3", 0.9904], ["F", "6i", 0.1864, 0.8136, 0.7143]], "relaxed_in": "r²SCAN", "starting_structure": "a guess, made by putting other elements into another crystal's structure, and relaxing or resizing it with learned potentials"}, "values": {"electron_mass_mₑ": 0.62, "electron_masses_by_direction_mₑ": {"in the ab plane": 0.62, "along c": 0.64}, "electron_density_of_states_mass_mₑ": 1.4, "effective_density_of_conduction_states_at_300_K_per_cm3": 4.1e+19, "conduction_bottom_at": "L", "distance_to_the_next_conduction_band_eV": 1.11, "hole_mass_mₑ": "over 50", "hole_masses_by_direction_mₑ": {"in the ab plane": "over 50", "along c": "over 50"}, "hole_density_of_states_mass_mₑ": 49, "effective_density_of_valence_states_at_300_K_per_cm3": 8.5e+21, "valence_top_at": "M", "distance_to_the_next_valence_band_eV": 0.0}, "ground_state": {"method": "r²SCAN", "program": "dft", "energy_above_hull_meV_per_atom": 2, "magnetic_order": "none"}, "notes_on_the_results": {"notes": ["The valence band comes within 0.02 eV of its top at L too.", "Holes, whose edge lies at M: 95 mₑ in the ab plane and 330 along c, with a harmonic mean of 120. Their band comes within 0.02 eV of that edge at L, where the gap counts as direct. Their density-of-states mass, with all bands and valleys, is 48.7 mₑ. At the edge's own wavevector, the next band lies 0.06 eV lower. Among the states within 0.1 eV of the edge, that vertical distance falls to zero."], "on_the_method": {"known_error": "We have no test on bands as narrow as its holes', whose masses depend strongly on the functional, and whose real carriers often hop as small polarons."}}, "run_times": {"this_property": ["r²SCAN single point with band energies (14 atoms, 48 k-points, bands at 38 k-points): 6 s on 4 vCPUs (AMD EPYC).", "r²SCAN single point with band energies, 5 runs (14 atoms, 48 k-points): from 7 s to 12 s (both of those: bands at 320 k-points) on 16 vCPUs, summing to 46 s.", "BoltzTraP2, band interpolation and Boltzmann transport (14 atoms, 5 bands, 437 irreducible k-points): 20 s on 4 vCPUs (AMD EPYC).", "Together these used 14 vCPU-minutes."]}}